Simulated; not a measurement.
{"formula": "ZnPtCl6", "space_group": "C2", "property": "Bader charges", "method": {"name": "r²SCAN+rVV10, with Bader's analysis of the density", "program": "our DFT code", "known_error": "In our tests on over 100 crystals, our DFT code's and VASP's mean charges of an element differed by 0.01 e in the median, and by about 0.3 e at most, in perchlorates, where our DFT code's match a calculation with all the electrons."}, "notes": ["A Bader charge is not an oxidation state: in a salt it's usually smaller, and in an alloy it also counts how the atoms share the space.", "Our own script averages the atoms' charges, and gives any maximum of the density on a bond between two like atoms of a non-metal or metalloid to those atoms.", "The values leave out spin–orbit coupling.", "The remaining notes are on the crystal's structure and ground state.", "In our tests on compounds of Rh, Ir, Pd, Pt or Au with oxygen or a halogen, the gap in r²SCAN+rVV10 was typically 30 to 50% narrower than HSE06's, which may itself be too wide."], "structure": {"cell": {"a": 6.09, "b": 10.492, "c": 6.062, "beta": 108.92}, "sites": [["Zn", "2a", 0, 0, 0], ["Pt", "2a", 0, 0.3338, 0], ["Cl", "4c", 0.2228, 0.1744, 0.2363], ["Cl", "4c", 0.2392, 0.3385, 0.7685], ["Cl", "4c", 0.2385, 0.4885, 0.2349]], "relaxed_in": "r²SCAN+rVV10", "starting_structure": "a guess, made by putting other elements into another crystal's structure, and relaxing or resizing it with learned potentials"}, "values": {"mean_charges_e": {"Zn": 1.21, "Pt": 1.08, "Cl": -0.38}, "mean_basin_volumes_Å3": {"Zn": 10.2, "Pt": 14.1, "Cl": 26.5}}, "ground_state": {"method": "r²SCAN+rVV10", "program": "our DFT code", "energy_above_hull_meV_per_atom": 0, "magnetic_order": "none"}, "run_times": {"this_property": ["Our DFT code, r²SCAN+rVV10 single point with Bader charges (8 atoms, 6×6×6 k-mesh): 17 s on 4 vCPUs (AMD EPYC)."]}}